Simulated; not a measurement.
{"property": "binding of a point defect to a dislocation", "host": "Nb", "host_structure": "bcc", "dislocation": "1/2⟨111⟩ 71° mixed dislocation", "burgers_vector": "1/2⟨111⟩, 2.83 Å long", "line": "⟨111⟩", "glide_plane": "{110}", "defect": "Rh in place of Nb", "series": ["Substitutes for Nb, and its vacancy, at the 1/2⟨111⟩ 71° mixed dislocation in Nb, by defect", "Rh in place of Nb at the dislocations of Nb, by dislocation", "Substitutional Rh at the 1/2⟨111⟩ 71° mixed dislocation in bcc elements, by host"], "definition": "The defect's energy in the perfect crystal less that at its best place found at the core, each over the same cell without it, so that a positive value means attraction. The defect is defined by the atoms added and removed, and may take any shape.", "cell": "A periodic cell of 414 atoms, 8.5 Å long along the line, has two straight dislocations of opposite sign. Each lies 19 Å from the nearest other, and the cell was strained to cancel its mean normal stresses across the line, which leaves shear stresses of up to 0.2 GPa. One dislocation takes the defect.", "method": "Plane-wave PAW DFT in our DFT code, at 0 K, with no vibrations or spin–orbit coupling. Every run has a cutoff of 330 eV (the middle of its fade, and below the program's default for many elements) and Gaussian smearing of 0.25 eV. PBEsol relaxed the structures, at its own lattice. The values in r²SCAN and RPBE are single points on those, scaled to each one's own volume. Each supercell's energy follows our DFT code's search for lower electronic states, magnetic ones included. The reference is a perfect supercell of 216 atoms with the same length along the line. Forces are under 0.02 eV/Å, with the atoms over 11 Å across the line from the defect held, on a 1×1×2 k-mesh that is shifted by a quarter step. Half-shifted meshes of 2×2×7 and 3×3×7 in the two cells, run from the same moments with no new search, change PBEsol's binding by +0.06 eV, which is added to each method's value. They also decide between places within 0.08 eV.", "search": "At the core the learned potential PET-MAD made 32 relaxations, from unlike sites and from random leaps. DFT relaxed 4 structures: the lowest of those and some sites picked for their strain or bonding. The perfect crystal was searched likewise, with 1 in DFT.", "known_errors": "This kind of calculation narrowly missed its check against measurements. r²SCAN gave 9 of 13 bindings within a factor of 1.5 (median error 18%), while H in Al, N in Fe, O in Ta and Ag in Al were 36 to 70% too weak. Differences between like cases had 13 of 16 signs right, but a median error of 53%, where 50% was allowed. That covers only the hosts Al, Fe, Ni, Cu, Ag, Ta and W. In a test with embedded-atom potentials, this cell bound a vacancy 14% more strongly in W and 15% more strongly in Fe than a cell over twice as wide. In 5 DFT repeats, a line at least half as long again changed the binding by 0.015 eV (3%) on average. In 11 random cases, a search twice as wide and from another seed changed none by over 0.03 eV (3%). On nine bindings in Al, Cu, Mo and W, eight of them in smaller cells, r²SCAN in VASP differed by 0.012 eV (2%) on average, and by at most 0.035 eV (9%). On 27 in Al, Nb and Ta it differed by 0.029 eV (4%) on average, and most for Fe, whose moments differed too: by 0.12 eV (14%) in Ta, and by 0.23 eV in Nb, where our DFT code found no binding. In 58 tests of r²SCAN, PBEsol and RPBE on small cells, these settings gave forces within 0.5% of those at 600 eV with the default cores.", "binding_energy_eV": {"PBEsol": 0.18, "r²SCAN": 0.2, "RPBE": 0.2}, "agreement": "All find attraction. They span 0.02 eV, or 10% of their mean size.", "by_place": {"about": "PBEsol's binding at each unlike place that it relaxed, on the relaxations' mesh, plus the finer meshes' change of the best place's binding. So the other rows can be 0.1 eV off.", "columns": ["x from the core's middle (Å)", "y", "the clean site's volume (% over the crystal's)", "nearest atoms", "binding (eV)"], "rows": [[1.3, -0.8, -4.1, "11 Nb at 2.53–3.14 Å", 0.18], [14.1, 0.1, -0.1, "14 Nb at 2.80–3.26 Å", -0.03, "between the dislocations"], [1.3, -5.4, -1.7, "14 Nb at 2.72–3.28 Å", -0.07], [1.7, 2.0, 10.0, "12 Nb at 2.68–3.33 Å", -0.53]]}, "structures_in_PBEsol": {"about": "Of the main states. Atoms are given in Å from the guest, with z along the line, and at the core y normal to {110}. The crystal's nearest neighbours are 2.83 Å apart. A Löwdin charge depends on its basis, and suits only a comparison of the two places.", "clean_core": {"atoms_unlike_the_crystal's_by_common_neighbour_analysis_in_2.83_ang_of_line": {"other": 4}}, "at_the_core": {"ang_from_the_core's_middle": 1.5, "side": "the extra half-plane's (compressed)", "clean_site's_Voronoi_volume_percent_over_the_crystal's": -4.1, "nearest_atoms": "11 Nb at 2.53–3.14 Å", "ang_off_its_site": 0.16, "host_atoms_that_moved_over_0.3_bonds": 0, "Lowdin_charge_e": 0.21, "moment_added_to_the_cell_muB": 0.0, "atoms": ["Rh 0.00 0.00 0.00", "Nb -2.34 0.21 -0.91", "Nb 2.36 0.40 0.84", "Nb 1.32 -2.12 -0.99", "Nb -1.22 -2.24 0.96", "Nb -0.03 0.10 -2.79", "Nb -0.02 0.11 2.81", "Nb 0.23 2.57 -1.24", "Nb 0.22 2.58 1.53", "Nb -2.37 0.17 1.85", "Nb 2.37 0.40 -1.96", "Nb 1.35 -2.16 1.84", "Nb -1.25 -2.25 -1.87", "Nb -2.85 2.69 0.31", "Nb 3.17 2.83 -0.23"]}, "in_the_perfect_crystal": {"nearest_atoms": "14 Nb at 2.80–3.26 Å", "ang_off_its_site": 0.0, "host_atoms_that_moved_over_0.3_bonds": 0, "Lowdin_charge_e": 0.2, "moment_added_to_the_cell_muB": 0.0, "atoms": ["Rh 0.00 0.00 0.00", "Nb 0.00 0.00 -2.80", "Nb 0.00 0.00 2.80", "Nb -1.32 -2.29 0.94", "Nb 1.32 2.29 -0.94", "Nb 2.64 0.00 0.94", "Nb -2.64 0.00 -0.94", "Nb -1.32 2.29 0.94", "Nb 1.32 -2.29 -0.94", "Nb 1.33 2.30 1.88", "Nb -1.33 -2.30 -1.88", "Nb 1.33 -2.30 1.88", "Nb -2.66 0.00 1.88", "Nb -1.33 2.30 -1.88", "Nb 2.66 0.00 -1.89"]}}, "run_times": ["PBEsol relaxation of the host alone in the dipole's cell, with a search for lower electronic states, in our DFT code (414 atoms): 89 s on one H100.", "a search of a defect's sites and shapes, with the learned potential PET-MAD, 2 runs (216 to 414 atoms): 59 to 73 s each on 16 vCPUs (AMD EPYC, Intel Xeon).", "PBEsol relaxation of the defect in the dipole's cell, with a search for lower electronic states, in our DFT code, 4 runs (414 atoms): 83 to 94 s each on one H100.", "PBEsol single point of the host alone in the dipole's cell, on a finer mesh, in our DFT code (414 atoms): 35 s on one H100.", "PBEsol single point of the defect in the dipole's cell, on a finer mesh, in our DFT code (414 atoms): 31 s on one H100.", "r²SCAN single point of the defect in the dipole's cell, with a search for lower electronic states, in our DFT code (414 atoms): 165 s on one H100.", "r²SCAN single point of the host alone in the dipole's cell, with a search for lower electronic states, in our DFT code (414 atoms): 125 s on one H100.", "RPBE single point of the defect in the dipole's cell, with a search for lower electronic states, in our DFT code (414 atoms): 74 s on one H100.", "RPBE single point of the host alone in the dipole's cell, with a search for lower electronic states, in our DFT code (414 atoms): 71 s on one H100.", "PBEsol relaxation of the host alone in the perfect supercell, with a search for lower electronic states, in our DFT code (216 atoms): 707 s on 16 vCPUs (AMD EPYC).", "PBEsol relaxation of the defect in the perfect supercell, with a search for lower electronic states, in our DFT code (216 atoms): 1,350 s on 16 vCPUs (AMD EPYC 9755).", "PBEsol single point of the host alone in the perfect supercell, on a finer mesh, in our DFT code (216 atoms): 22 s on one H200.", "PBEsol single point of the defect in the perfect supercell, on a finer mesh, in our DFT code (216 atoms): 22 s on one H100.", "r²SCAN single point of the defect in the perfect supercell, with a search for lower electronic states, in our DFT code (216 atoms): 43 s on one H100.", "r²SCAN single point of the host alone in the perfect supercell, with a search for lower electronic states, in our DFT code (216 atoms): 1,597 s on 16 vCPUs (AMD EPYC).", "RPBE single point of the defect in the perfect supercell, with a search for lower electronic states, in our DFT code (216 atoms): 26 s on one H100.", "RPBE single point of the host alone in the perfect supercell, with a search for lower electronic states, in our DFT code (216 atoms): 891 s on 16 vCPUs (AMD EPYC)."]}